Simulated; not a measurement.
{"series": "Competing phases: perovskite SrTiO₃ with 2 La for Sr and 2 M for Ti in 8 formula units, with its cations in a quasi-random order, stress-free", "what_changes": "M", "about": "These values are gathered from the members' own records, and the series may have further members that aren't given here. A pair of members is compared in the methods that have both. The methods disagree on it if two put it in opposite orders, each by more than any stated margin, and it's otherwise too close to tell if one is within that margin. Signs are counted likewise. A percentage is null where the mean size is within the margin. Agreement between methods doesn't show that they're right.", "quantities": [{"quantity": "its energy over the compounds into which it could split, in meV per formula unit", "methods_and_checks": ["DFT in VASP at 0 K, in small ordered cells, from structures that the learned potential PET-MAD proposed. Each functional has its own relaxations, but for HSE06, which is on the r²SCAN+rVV10 structures. For such cells it has no check against measurements. A doped cell is one arrangement in one shape of cell, either of which can decide the sign of a change."], "members": [{"member": "Al", "note": "As the cell repeats, its added La and Al atoms form endless rows of sites under 4 Å apart.", "r²SCAN+rVV10": 40.6, "PBEsol": 28.7, "LDA": 25.3, "HSE06": 37.2}, {"member": "Ga", "note": "As the cell repeats, its added La and Ga atoms form endless rows of sites under 4 Å apart.", "r²SCAN+rVV10": 7.9, "PBEsol": 6.1, "LDA": -0.1, "HSE06": 13.1}, {"member": "Sc", "note": "As the cell repeats, its added La and Sc atoms form endless rows of sites under 4 Å apart.", "r²SCAN+rVV10": 59.1, "PBEsol": 52.1, "LDA": 56.2, "HSE06": 58.4}], "agreement": {"margin": 1.5, "all methods": {"on_each_member's_sign": {"agree": 2, "disagree": 0, "too_close_to_tell": 1}, "on_each_pair's_order": {"agree": 3, "disagree": 0}}, "PBEsol against r²SCAN+rVV10": {"on_each_member's_sign": {"agree": 3, "disagree": 0}, "on_each_pair's_order": {"agree": 3, "disagree": 0}, "mean_difference": -6.9, "mean_absolute_difference_as_percent_of_the_mean_size": 19.2, "mean_absolute_difference_in_changes_between_members_as_percent_of_their_mean_size": 19.7}, "LDA against r²SCAN+rVV10": {"on_each_member's_sign": {"agree": 2, "disagree": 0, "too_close_to_tell": 1}, "on_each_pair's_order": {"agree": 3, "disagree": 0}, "mean_difference": -8.73, "mean_absolute_difference_as_percent_of_the_mean_size": 24.3, "mean_absolute_difference_in_changes_between_members_as_percent_of_their_mean_size": 24.2}, "HSE06 against r²SCAN+rVV10": {"on_each_member's_sign": {"agree": 3, "disagree": 0}, "on_each_pair's_order": {"agree": 3, "disagree": 0}, "mean_difference": 0.367, "mean_absolute_difference_as_percent_of_the_mean_size": 8.6, "mean_absolute_difference_in_changes_between_members_as_percent_of_their_mean_size": 16.8}}}]}